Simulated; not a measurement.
{"formula": "LaPtInGa2", "space_group": "P4/nmm", "property": "plasma frequency and Fermi velocity", "method": {"name": "r²SCAN", "program": "The DFT code and BoltzTraP2 26.3.1", "known_error": "In our tests on 28 metals, its plasma frequencies missed the measured ones by 13% in the median and were mostly too high, most of all in the magnets Fe and FeSn, at 1.7 and 2.6 times the measured."}, "notes": ["BoltzTraP2 interpolated the bands from 252 irreducible k-points. The sums over the Fermi surface are at 300 K, without spin–orbit coupling. The plasma frequency is Drude's, unscreened. All electrons are taken to have one mean free path λ, which isn't calculated. Correlations that make electrons heavier are left out."], "values": {"plasma_frequency_eV": 4.59, "rms_fermi_velocity_1e5_m_per_s": 6.75, "resistivity_times_mean_free_path_1e-16_ohm_m2": 16.2, "lowest_plasma_frequency_eV": 2.72, "highest_plasma_frequency_eV": 5.29, "resistivity_times_mean_free_path_along_best_axis_1e-16_ohm_m2": 12.2, "resistivity_times_mean_free_path_along_worst_axis_1e-16_ohm_m2": 46.2}, "structure": {"origin_choice": 2, "cell": {"a": 4.44, "c": 10.937}, "sites": [["La", "2c", 0.25, 0.25, 0.2741], ["Pt", "2c", 0.25, 0.25, 0.6147], ["In", "2a", 0.75, 0.25, 0], ["Ga", "2b", 0.75, 0.25, 0.5], ["Ga", "2c", 0.25, 0.25, 0.8366]], "relaxed_in": "r²SCAN", "starting_structure": "a guess, made by putting other elements into another crystal's structure, and relaxing or resizing it with learned potentials"}, "ground_state": {"method": "r²SCAN", "program": "dft", "energy_above_hull_meV_per_atom": 0, "magnetic_order": "none"}, "notes_on_the_results": {"notes": ["The plasma frequency is 5.29 eV in the ab plane and 2.72 along c, with a root mean square of 4.59. On their own k-mesh, these sums have 0.38 states per eV and atom at the Fermi level.", "The resistivity times λ is 12.2 × 10⁻¹⁶ Ω m² in the ab plane and 46.2 along c, with a harmonic mean of 16.2."]}, "run_times": {"this_property": ["r²SCAN single point with band energies (10 atoms, 196 k-points, bands at 50 k-points): 19 s on 4 vCPUs (AMD EPYC).", "r²SCAN single point with band energies, 4 runs (10 atoms, 196 k-points): from 9 s (bands at 105 k-points) to 18 s (bands at 320 k-points) on 16 vCPUs (AMD EPYC), summing to 50 s.", "BoltzTraP2, band interpolation and Boltzmann transport, 3 runs (10 atoms, 6 bands): from 4 s (50 irreducible k-points) to 5 s (105 irreducible k-points) on 4 vCPUs (Intel Xeon), summing to 13 s.", "Together these used 15 vCPU-minutes."]}}